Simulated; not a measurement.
{"property": "nucleation of a metal on a surface: a small cluster", "metal": "Nb", "atoms": 3, "substrate": "Mo(110), with half a layer of O in threefold hollows (2×1)", "series": ["Nb clusters on Mo(110), with half a layer of O in threefold hollows (2×1), by the number of atoms", "Clusters of 3 atoms on Mo(110), with half a layer of O in threefold hollows (2×1), by the metal", "Clusters of 3 Nb atoms, by the substrate"], "slab": "The slab was cut from the bulk crystal, with 4 atomic layers. The lowest 2 are held at the bulk's places. Its cell has 72 atoms. The pattern of O is borrowed from W(110).", "method": "Plane-wave PAW DFT, with a dipole correction, a 3×3 k-mesh and 0.15 eV of Gaussian smearing, from which the energies are extrapolated to none. r²SCAN+rVV10 (cutoff 570 eV) chose the structures. RPBE (510 eV) and PBEsol (510 eV) relaxed those again wherever they give a value, with no wider search. All are on r²SCAN+rVV10's lattice. In the DFT code each final energy had a search for lower electronic states with collinear spins, which doesn't try every magnetic order. There is no spin–orbit, zero-point or thermal term, and no vibrations were calculated. The free atom is in each method's lowest state, which needn't be the real atom's.", "search": "The learned potentials PET-MAD-S v1.6.0 and PET-OMat-S v1.0.0 (with D3) and a third one relaxed 594 random, grown and altered starts, some of them as deep as the lone adatom, and any that split or came within 4.3 Å of its periodic image was dropped. r²SCAN+rVV10 at 450 eV on a 2×2 k-mesh shifted off Γ began to relax 11 of their low structures, and went on with 1, of which 1 had the full settings. A potential also chose some of the relaxations' steps, but every structure here ends on DFT's own forces (at most 0.06 eV/Å, or 0.08 in the other relaxed methods). The lone adatom was relaxed from a structure that another search had found. In RPBE the lone adatom is a lower one, at another site or spin than the one that is printed, from a separate search for its diffusion in the same cell. The clusters had no such search, so that is left out of the agreement on the binding's sign.", "definitions": "On the learned potentials most of this metal's clusters break bonds of this surface, so flat and heaped ones aren't compared. The energies are of the lowest structure that was met by relaxing clusters onto the surface, and include any reaction, so the binding against free atoms is only a lower bound. A positive binding is a gain.", "known_errors": "This method missed our own marks against measurements. In r²SCAN+rVV10, dimers' binding on metals had a median error of 47% (0.09 eV; always guessing the measured median gives 34%), too strong in 6 of 14, with the right sign in 10 of 11 changes over 0.1 eV. Lone atoms' binding, nearly all on metals, had a median error of 26% (0.53 eV; always guessing the measured median gives 15%), too strong in 21 of 26, with the right sign in 48 of 62 changes over 0.1 eV. Whether the flat cluster of six is the lower gave the observed wetting in 50 of 59 pairs, and wrongly said 'wets' in 9 and 'does not wet' in 0, while guessing that metals alone are wetted gets 50. No nitride, silica or passivated face was among these. A search of twice the effort from another seed, on 5 random pairs of this sort, ended over 0.1 eV lower for 3 of 10 structures and as much higher for 1 (by at most 0.6 eV, or 4% of that one's binding against free atoms).", "doubts": ["Some of these results are doubtful; see the notes after them."], "energies_eV": {"binding per atom, against lone adatoms": {"r²SCAN+rVV10": 1.1, "RPBE": 1.07, "PBEsol": 1.19}, "energy per atom over the bulk metal": {"r²SCAN+rVV10": -0.06, "RPBE": -0.16, "PBEsol": 0.04}, "binding per atom, against free atoms": {"r²SCAN+rVV10": 6.82, "RPBE": 6.54, "PBEsol": 7.66}}, "agreement_on_the_sign": {"binding per atom, against lone adatoms": "all 2 methods agree"}, "structures_in_r²SCAN+rVV10": {"surface_cell_ang": [[10.89, 0.0], [-3.63, 10.27]], "lowest": {"shape": "planar", "distances_between_neighbours_ang": [2.98, 3.0], "each_atom's_nearest_in_the_slab_ang": ["O 1.89, O 1.91, O 1.92", "O 1.91, O 2.03", "O 1.91, O 2.06"], "heights_over_the_clean_slab's_highest_atom_but_H_ang": [1.23, 0.89, 0.87], "slab_bonds_parted": {"Mo–O": 7}, "largest_move_of_a_slab_atom_but_H_ang": 4.7, "bader_charge_e": 4.29, "atoms'_Hirshfeld_moments_muB": [0.0, 0.0, 0.0], "moment_of_the_cell_muB": 0.0, "work_function_eV": 4.49, "binding_within_the_cluster_lifted_off_and_frozen_eV": 2.96, "binding_of_that_frozen_cluster_to_the_slab_eV": 17.5, "distance_to_its_periodic_image_ang": 6.9, "atoms_from_its_middle_ang": ["Nb 0.93 -0.18 0.24", "Nb 0.04 2.64 -0.11", "Nb -0.98 -2.47 -0.13"], "nearest_slab_atoms_ang": ["O 2.73 -0.11 -0.37", "O 0.52 1.39 1.25", "O 0.09 -1.61 1.20", "O -0.13 4.54 -0.82", "O -2.82 -3.09 -0.80", "Mo 0.09 -1.40 -2.19", "Mo -0.68 1.20 -2.12", "Mo 1.24 3.74 -2.23", "Mo -1.58 -4.11 -2.19", "Mo -2.60 -1.39 -2.16", "Mo -1.64 3.85 -2.19", "Mo 2.06 1.17 -2.12", "Mo 1.06 -3.85 -2.04", "Mo 2.97 -1.39 -2.02"]}}, "lone_adatom": {"binding_against_the_free_atom_eV": {"r²SCAN+rVV10": 5.72, "RPBE": 5.48, "PBEsol": 6.47}, "in_r²SCAN+rVV10": {"each_atom's_nearest_in_the_slab_ang": ["O 1.92, O 2.14"], "heights_over_the_clean_slab's_highest_atom_but_H_ang": [0.73], "slab_bonds_parted": {"Mo–O": 3}, "largest_move_of_a_slab_atom_but_H_ang": 1.67, "bader_charge_e": 1.46, "atoms'_Hirshfeld_moments_muB": [0.0], "moment_of_the_cell_muB": 0.0, "work_function_eV": 4.39}}, "free_atom's_unpaired_electrons": {"r²SCAN+rVV10": 5.0, "RPBE": 5.0, "PBEsol": 5.0}, "bulk_metal_cohesive_energy_eV": {"r²SCAN+rVV10": 6.76, "RPBE": 6.39, "PBEsol": 7.7}, "clean_slab_in_r²SCAN+rVV10": {"work_function_eV": 5.16}, "other_runs": "Those of the lone adatom, the clean slab and the other references are in this pair's record of two atoms, and each smaller cluster's in its own.", "notes_on_the_results": {"doubts": ["Under the lone adatom, a slab atom over 4.5 Å away moved by 1.0 Å, so its energy may include a change of the surface itself.", "On the learned potentials, bonds of the slab parted under 100% of the clusters of four that were let down on it. Such structures are many, so a lower one may well have been missed, for the lone adatom too.", "The program questioned the state or energy of the free atom in PBEsol (fractionally_occupied_shell)."]}, "run_times": ["relaxations with a learned potential, and not DFT, 2 runs (75 atoms): 14 to 22 s each on one shared H100.", "search for a cluster's structures on the learned potential PET-MAD-S v1.6.0 (75 atoms): 913 s on 8 vCPUs (AMD EPYC).", "search for a cluster's structures on the learned potential PET-OMat-S v1.0.0 (75 atoms): 1,243 s on 8 vCPUs (AMD EPYC).", "r²SCAN+rVV10 points of a first look at a cluster, in the DFT code, 5 runs (75 atoms): 10 to 12 s each on one H100.", "r²SCAN+rVV10 points of a first look at a cluster (first steps chosen on PET-MAD-S v1.6.0, corrected to them), in the DFT code, 4 runs (75 atoms): 19 to 30 s each on one H100.", "r²SCAN+rVV10 points of a first look at a cluster (first steps chosen on PET-OMat-S v1.0.0, corrected to them), in the DFT code, 2 runs (75 atoms): 17 to 31 s each on one H100.", "r²SCAN+rVV10 points that relax a cluster (first steps chosen on PET-MAD-S v1.6.0, corrected to them), in the DFT code (75 atoms): 16 s on one H100.", "r²SCAN+rVV10 points that relax a cluster, with the search for lower states (first steps chosen on PET-MAD-S v1.6.0, corrected to them), in the DFT code (75 atoms): 55 s on one H100.", "search for a cluster's structures at the lone adatom's depth, on the learned potential PET-MAD-S v1.6.0 (75 atoms): 144 s on 16 vCPUs (AMD EPYC).", "search for a cluster's structures at the lone adatom's depth, on the learned potential PET-OMat-S v1.0.0 (75 atoms): 213 s on 16 vCPUs (Intel Xeon).", "RPBE points that relax a cluster, with the search for lower states (first steps chosen on PET-MAD-S v1.6.0, corrected to them), in the DFT code (75 atoms): 63 s on one H100.", "PBEsol points that relax a cluster, with the search for lower states (first steps chosen on PET-MAD-S v1.6.0, corrected to them), in the DFT code (75 atoms): 35 s on one H100.", "r²SCAN+rVV10 single points of a cluster lifted off its slab, with the search for lower states, in the DFT code (3 atoms): 29 s on one H100."]}